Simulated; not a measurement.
{"material": "P6₃/mmc K₃P(10-10) on P6₃mc GaN(11-20)", "family": "junctions of semiconductors and insulators", "design": {"substrate": "GaN", "film": "K3P", "fit": 1}, "method": "One abrupt interface between two stoichiometric slabs in vacuum, at 0 K, with the film strained to the substrate. Indices are on the axes of each space group's standard setting. Each crystal was relaxed beforehand in r²SCAN+rVV10 in VASP. The learned potential PET-MAD ranked its faces and endings, and with D3 chose the arrangement, and but for magnetic metals and some other magnets set the film's thinning and inner displacements and each slab's far face, which DFT holds as they are. r²SCAN+rVV10 in our DFT code (PAW, 480 eV, dipole correction) relaxed up to 6 Å on each side of the interface, and the same atoms of each slab alone, for up to three pairs of endings. The values are those of the pair with the highest work of separation less the cost of its two cuts, which is the potential's less what the bare slabs gain in DFT. Band edges are those of the unstrained bulk crystals in HSE06, plus any spin–orbit shift from r²SCAN in VASP, lined up by the atoms' potentials in each slab's middle, and followed to the interface along any field there.", "check_against_measurements": {"summary": "The valence offsets were compared with published measurements on 103 pairs, whatever face was measured, and the conduction offsets on 40, many of them derived from measured gaps. They were 0.91 and 0.93 eV off (root mean square). Half of the valence offsets were within 0.38 eV, but 19 missed by over 1 eV, and the worst by 3.9 eV. Sorted afterwards, those with a face that is said to be made neutral by a partly filled plane, or with a warning of a field, did no better than predicting no change, and those with a gap of over 6 eV were about 1.2 eV off. The work and the dipole are unchecked. About a fifth of the library was added after this comparison: most of its magnets, ordered alloys and semimetals, every crystal of over 24 atoms, and those with Pr, Nd or a noble gas.", "properties": {"valence offset": {"bar": "missed, with a mean error in a change of 0.92 eV, against a bar of 0.35 and 1.76 for predicting no change", "least_change_taken_as_resolved": "0.95 eV"}, "conduction offset": {"bar": "missed, with a mean error in a change of 0.70 eV, against a bar of 0.35 and 1.42 for predicting no change", "least_change_taken_as_resolved": "0.95 eV"}}}, "warnings": ["Nothing tests how far the two crystals would react in time, or whether this interface could be grown. Other faces, endings or oxygen contents can give very different values."], "caution": "Some of these results are doubtful; see the notes after them.", "substrate": {"formula": "GaN", "space_group": "P6_3mc", "lattice_lengths_A": [3.182, 3.182, 5.183], "face": "(11-20)", "cells_in_the_ending": 1, "outer_planes_before_relaxing": "Ga₂N₂, Ga₂N₂ at 1.6 Å", "on_the_relaxed_bare_face": "each element's outermost atom lies at a depth of 0.0 Å for N and 0.2 Å for Ga", "hse06_gap_eV": 3.2, "r2scan_rvv10_gap_without_spin_orbit_coupling_eV": 2.32, "spin_orbit_coupling_included": true, "bare_ionisation_energy_eV": 6.63, "bare_electron_affinity_eV": 3.43}, "film": {"formula": "K3P", "space_group": "P6_3/mmc", "lattice_lengths_A": [5.642, 5.642, 9.967], "face": "(10-10)", "cells_in_the_ending": 1, "outer_planes_before_relaxing": "K, K₂P at 1.6 Å (the cut goes through a plane of K₂, and leaves it partly filled, with K)", "on_the_relaxed_bare_face": "each element's outermost atom lies at a depth of 0.0 Å for K and 1.8 Å for P", "note": "The lattice lengths are the unstrained crystal's, and the bare levels the strained film's.", "hse06_gap_eV": 0.87, "r2scan_rvv10_gap_without_spin_orbit_coupling_eV": 0.59, "spin_orbit_coupling_included": false, "bare_ionisation_energy_eV": 2.5, "bare_electron_affinity_eV": 1.62}, "fit": "1 cell of K₃P(10-10) on 2 of GaN(11-20), with [1-210] along [1-100], in 57.1 Å² and 136 atoms; the film is strained by +4.0% and −2.3% in the plane and +0.4% along its normal", "values": {"valence_offset_eV": 1.88, "conduction_offset_eV": -0.45, "work_of_separation_J_per_m2": 0.74, "shortest_distance_across_A": 2.44, "interface_dipole_eV": -2.25, "alignment": "straddling (type I), with the lower conduction edge in K₃P and the higher valence edge in K₃P"}, "standard_errors": {}, "definitions": {"valence_offset_eV": "The film's valence edge less the substrate's.", "conduction_offset_eV": "The film's conduction edge less the substrate's.", "work_of_separation_J_per_m2": "The energy to part the interface into two relaxed slabs, with the film still strained.", "shortest_distance_across_A": "The shortest distance between an atom of the substrate and one of the film.", "interface_dipole_eV": "How far joining raises the film's levels against the substrate's, from where a common vacuum level puts them."}, "search": ["the learned potential PET-MAD, with D3's dispersion, relaxed 32 placings, and has a work of separation of 0.79 J/m² for this one", "GaN ends, before relaxing and in one cell of its face, in Ga₂N₂, Ga₂N₂ at 1.6 Å", "K₃P ends, before relaxing and in one cell of its face, in K, K₂P at 1.6 Å (the cut goes through a plane of K₂, and leaves it partly filled, with K)"], "other_endings": [], "bonding": "shortest distance across 2.44 Å (P–Ga, the film's atom first); contacts within 1.17 times their covalent radii and 0.7 Å of both atoms' shortest: P–Ga 1.8 per nm² at 2.44 Å, K–N 5.3 per nm² at 2.62–2.93 Å, K–Ga 5.3 per nm² at 2.98–3.54 Å", "structure": {"cell_A": [[0.0, 5.512, 0.0], [-10.366, 0.0, 0.0], [0.0, 0.0, 57.6]], "symbols": "Ga Ga N N Ga Ga N N Ga Ga N N Ga Ga N N Ga Ga N N Ga Ga N N Ga Ga N N Ga Ga N N Ga Ga N N Ga Ga N N Ga Ga N N Ga Ga N N Ga Ga N N Ga Ga N N Ga Ga N N Ga Ga N N Ga Ga N N Ga Ga N N Ga Ga N N Ga Ga N N Ga Ga N N Ga Ga N N Ga Ga N N Ga Ga N N K K K P K K P K K K K P K K P K K K K P K K P K K K K P K K P K K K K P K K P K", "substrate_atoms": 96, "positions_from_the_learned_potential_A": [[-0.13, 0.73, 7.44], [-2.72, 4.78, 7.44], [-1.93, 0.93, 7.21], [-4.52, 4.57, 7.21], [-0.0, 3.65, 8.76], [-2.59, 1.86, 8.76], [-1.95, 3.68, 8.8], [-4.54, 1.84, 8.8], [-0.01, 0.91, 10.42], [-2.6, 4.6, 10.42], [-1.96, 0.93, 10.39], [-4.55, 4.58, 10.39], [-0.0, 3.67, 11.98], [-2.59, 1.84, 11.98], [-1.95, 3.67, 11.98], [-4.54, 1.84, 11.98], [-0.0, 0.92, 13.58], [-2.59, 4.59, 13.58], [-1.95, 0.92, 13.58], [-4.54, 4.59, 13.58], [-0.0, 3.67, 15.17], [-2.59, 1.84, 15.17], [-1.95, 3.67, 15.17], [-4.54, 1.84, 15.17], [-0.0, 0.92, 16.76], [-2.59, 4.59, 16.76], [-1.95, 0.92, 16.76], [-4.54, 4.59, 16.76], [-0.0, 3.67, 18.35], [-2.59, 1.84, 18.35], [-1.95, 3.67, 18.35], [-4.54, 1.84, 18.35], [-0.02, 0.92, 19.94], [-2.58, 4.6, 19.94], [-1.97, 0.93, 19.98], [-4.54, 4.6, 19.92], [-0.01, 3.67, 21.48], [-2.59, 1.84, 21.6], [-1.95, 3.69, 21.53], [-4.55, 1.83, 21.54], [-0.07, 0.89, 23.16], [-2.57, 4.6, 23.14], [-2.0, 0.94, 23.26], [-4.53, 4.58, 23.09], [-0.16, 3.48, 24.43], [-2.65, 1.91, 25.01], [-1.95, 3.68, 24.68], [-4.58, 1.78, 24.76], [-5.31, 0.73, 7.44], [-7.9, 4.78, 7.44], [-7.12, 0.93, 7.21], [-9.71, 4.57, 7.21], [-5.18, 3.65, 8.76], [-7.77, 1.86, 8.76], [-7.13, 3.68, 8.8], [-9.72, 1.84, 8.8], [-5.19, 0.91, 10.42], [-7.78, 4.6, 10.42], [-7.14, 0.93, 10.39], [-9.73, 4.58, 10.39], [-5.18, 3.67, 11.98], [-7.77, 1.84, 11.98], [-7.14, 3.67, 11.98], [-9.73, 1.84, 11.98], [-5.18, 0.92, 13.58], [-7.77, 4.59, 13.58], [-7.14, 0.92, 13.58], [-9.73, 4.59, 13.58], [-5.18, 3.67, 15.17], [-7.77, 1.84, 15.17], [-7.14, 3.67, 15.17], [-9.73, 1.84, 15.17], [-5.18, 0.92, 16.76], [-7.77, 4.59, 16.76], [-7.14, 0.92, 16.76], [-9.73, 4.59, 16.76], [-5.18, 3.67, 18.35], [-7.77, 1.84, 18.35], [-7.14, 3.67, 18.35], [-9.73, 1.84, 18.35], [-5.17, 0.92, 19.93], [-7.78, 4.6, 19.92], [-7.13, 0.91, 19.92], [-9.72, 4.6, 19.93], [-5.18, 3.66, 21.46], [-7.79, 1.84, 21.46], [-7.14, 3.68, 21.52], [-9.74, 1.83, 21.55], [-5.14, 0.89, 23.14], [-7.79, 4.63, 23.11], [-7.11, 0.91, 23.07], [-9.73, 4.6, 23.11], [-5.34, 3.4, 24.3], [-7.91, 2.05, 24.32], [-7.12, 3.69, 24.68], [-9.69, 1.83, 24.7], [-7.94, 1.6, 50.39], [-0.96, 4.35, 48.87], [-4.59, 4.35, 48.86], [-7.96, 4.35, 48.59], [-9.71, 1.59, 47.08], [-6.21, 1.59, 47.06], [-2.78, 1.58, 47.29], [-7.97, 4.35, 45.38], [-2.78, 4.34, 45.6], [-1.02, 1.57, 43.83], [-4.52, 1.59, 43.83], [-7.95, 1.59, 43.79], [-9.7, 4.35, 42.19], [-6.2, 4.34, 42.19], [-2.77, 4.34, 42.23], [-7.96, 1.59, 40.54], [-2.78, 1.58, 40.57], [-1.02, 4.33, 38.92], [-4.52, 4.35, 38.92], [-7.95, 4.35, 38.88], [-9.7, 1.59, 37.28], [-6.2, 1.58, 37.28], [-2.77, 1.58, 37.32], [-7.96, 4.34, 35.63], [-2.78, 4.34, 35.66], [-1.02, 1.57, 34.02], [-4.52, 1.59, 34.02], [-7.95, 1.59, 33.97], [-9.7, 4.35, 32.38], [-6.2, 4.34, 32.38], [-2.77, 4.34, 32.42], [-7.83, 1.59, 30.65], [-2.45, 1.58, 30.67], [-0.67, 4.25, 28.6], [-4.4, 4.36, 29.49], [-7.68, 4.35, 29.16], [-9.48, 1.31, 27.28], [-5.95, 1.77, 27.25], [-2.41, 1.67, 27.52], [-3.61, 4.68, 26.37]], "relaxed_positions_A": [[-0.13, 0.73, 7.44], [-2.72, 4.78, 7.44], [-1.93, 0.93, 7.21], [-4.52, 4.57, 7.21], [-0.0, 3.65, 8.76], [-2.59, 1.86, 8.76], [-1.95, 3.68, 8.8], [-4.54, 1.84, 8.8], [-0.01, 0.91, 10.42], [-2.6, 4.6, 10.42], [-1.96, 0.93, 10.39], [-4.55, 4.58, 10.39], [-0.0, 3.67, 11.98], [-2.59, 1.84, 11.98], [-1.95, 3.67, 11.98], [-4.54, 1.84, 11.98], [-0.0, 0.92, 13.58], [-2.59, 4.59, 13.58], [-1.95, 0.92, 13.58], [-4.54, 4.59, 13.58], [-0.0, 3.67, 15.17], [-2.59, 1.84, 15.17], [-1.95, 3.67, 15.17], [-4.54, 1.84, 15.17], [-0.0, 0.92, 16.76], [-2.59, 4.59, 16.76], [-1.95, 0.92, 16.76], [-4.54, 4.59, 16.76], [-0.0, 3.67, 18.35], [-2.59, 1.84, 18.35], [-1.95, 3.67, 18.35], [-4.54, 1.84, 18.35], [-0.02, 0.92, 19.95], [-2.58, 4.6, 19.94], [-1.96, 0.93, 19.97], [-4.54, 4.6, 19.92], [-0.01, 3.67, 21.5], [-2.58, 1.84, 21.61], [-1.95, 3.68, 21.52], [-4.54, 1.83, 21.53], [-0.06, 0.89, 23.18], [-2.56, 4.6, 23.15], [-1.99, 0.94, 23.25], [-4.52, 4.58, 23.08], [-0.15, 3.49, 24.48], [-2.63, 1.9, 25.07], [-1.95, 3.68, 24.69], [-4.57, 1.77, 24.76], [-5.31, 0.73, 7.44], [-7.9, 4.78, 7.44], [-7.12, 0.93, 7.21], [-9.71, 4.57, 7.21], [-5.18, 3.65, 8.76], [-7.77, 1.86, 8.76], [-7.13, 3.68, 8.8], [-9.72, 1.84, 8.8], [-5.19, 0.91, 10.42], [-7.78, 4.6, 10.42], [-7.14, 0.93, 10.39], [-9.73, 4.58, 10.39], [-5.18, 3.67, 11.98], [-7.77, 1.84, 11.98], [-7.14, 3.67, 11.98], [-9.73, 1.84, 11.98], [-5.18, 0.92, 13.58], [-7.77, 4.59, 13.58], [-7.14, 0.92, 13.58], [-9.73, 4.59, 13.58], [-5.18, 3.67, 15.17], [-7.77, 1.84, 15.17], [-7.14, 3.67, 15.17], [-9.73, 1.84, 15.17], [-5.18, 0.92, 16.76], [-7.77, 4.59, 16.76], [-7.14, 0.92, 16.76], [-9.73, 4.59, 16.76], [-5.18, 3.67, 18.35], [-7.77, 1.84, 18.35], [-7.14, 3.67, 18.35], [-9.73, 1.84, 18.35], [-5.17, 0.92, 19.94], [-7.78, 4.6, 19.93], [-7.12, 0.91, 19.92], [-9.73, 4.6, 19.93], [-5.18, 3.66, 21.47], [-7.78, 1.84, 21.47], [-7.14, 3.67, 21.51], [-9.74, 1.82, 21.54], [-5.14, 0.89, 23.16], [-7.79, 4.62, 23.12], [-7.11, 0.9, 23.07], [-9.73, 4.6, 23.12], [-5.33, 3.38, 24.3], [-7.9, 2.03, 24.36], [-7.11, 3.67, 24.66], [-9.69, 1.83, 24.7], [-7.96, 1.62, 50.4], [-0.98, 4.37, 48.88], [-4.61, 4.36, 48.87], [-7.98, 4.37, 48.6], [-9.73, 1.61, 47.09], [-6.22, 1.61, 47.07], [-2.8, 1.6, 47.31], [-7.99, 4.36, 45.39], [-2.8, 4.35, 45.61], [-1.04, 1.59, 43.84], [-4.54, 1.61, 43.84], [-7.97, 1.61, 43.8], [-9.72, 4.37, 42.2], [-6.22, 4.35, 42.2], [-2.79, 4.36, 42.24], [-7.98, 1.61, 40.55], [-2.79, 1.6, 40.58], [-1.04, 4.35, 38.93], [-4.54, 4.37, 38.93], [-7.97, 4.36, 38.89], [-9.72, 1.61, 37.29], [-6.22, 1.6, 37.29], [-2.79, 1.6, 37.34], [-7.98, 4.36, 35.64], [-2.79, 4.36, 35.68], [-1.04, 1.59, 34.03], [-4.54, 1.61, 34.03], [-7.97, 1.61, 33.99], [-9.72, 4.37, 32.39], [-6.22, 4.35, 32.39], [-2.79, 4.36, 32.43], [-7.85, 1.61, 30.7], [-2.39, 1.6, 30.69], [-0.67, 4.29, 28.55], [-4.39, 4.37, 29.54], [-7.67, 4.37, 29.08], [-9.44, 1.38, 27.35], [-5.99, 1.8, 27.33], [-2.39, 1.66, 27.49], [-3.66, 4.68, 26.4]], "largest_force_eV_per_A": 0.042}, "notes_on_the_results": {"warnings": ["K₃P's bare levels, and so the dipole, are those of its partly filled plane, and may be far from a real surface's. So may the line-up, where the crystals hardly bond."]}, "run_times": ["structure search with the learned potential PET-MAD and D3 (136 atoms): 204 s on 16 vCPUs (Intel Xeon).", "r²SCAN+rVV10 potentials and edges of a bulk crystal in our DFT code, 2 runs (4 to 8 atoms): 6 to 7 s each on 16 vCPUs (AMD EPYC, Intel Xeon).", "HSE06 band edges of a bulk crystal in our DFT code, 2 runs (4 to 8 atoms): 8 to 9 s each on 16 vCPUs (AMD EPYC, Intel Xeon).", "r²SCAN+rVV10 relaxation of a slab in our DFT code, 3 runs (40 to 136 atoms): 66 to 1,574 s each on 16 vCPUs (Intel Xeon).", "r²SCAN+rVV10 single point of a slab in our DFT code, 3 runs (40 to 136 atoms): 41 to 176 s each on 16 vCPUs (Intel Xeon)."]}